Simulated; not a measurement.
{"series": "Adsorption of the dimethylaminosilanes on fluorinated monoclinic HfO₂(-111), with 18.3 F per nm², beyond DFT", "what_changes": "the number of amino groups", "about": "These values are gathered from the members' own records, and the series may have further members that aren't given here. A pair of members is compared in the methods that have both. The methods disagree on it if two put it in opposite orders, each by more than any stated margin, and it's otherwise too close to tell if one is within that margin. Signs are counted likewise. A percentage is null where the mean size is within the margin. Agreement between methods doesn't show that they're right.", "quantities": [{"quantity": "adsorption energy, in eV", "methods_and_checks": ["Plane-wave PAW DFT, with one adsorbate in a periodic slab's cell. A learned potential proposed the poses, r²SCAN+rVV10 relaxed the best, and the other functionals took its lowest structure, which they relaxed again on metals and left as it was elsewhere, so another form may be lower in them. Each value is for the lowest structure found in which the adsorbate stays whole, counted from the clean slab and the free adsorbate, and is negative for binding. A member that reacted in every start, or in effect in its lowest structure, is missing. Reactions weren't searched for and no barrier was calculated, so a member with no remark on a lower product may be only metastable too. Members can also differ in their cell, as each one's coverage shows, and unlike surfaces in their slab's thickness and in how fully they're ended. The methods beyond DFT are single points on r²SCAN+rVV10's structures. The RPA takes the whole slab and PBEsol's orbitals, and rSE adds renormalised single excitations. A CCSD(T)-corrected value is RPA+rSE's on the slab, or failing that r²SCAN+rVV10's, plus CCSD(T)'s difference from it on a capped cluster."], "members": [{"member": "SiH4", "note": "0.8 per nm²; H partly bonded to the surface's Hf at 2.41 Å; counted from a metastable form of the clean slab; in r²SCAN+rVV10 its class is unchecked against measurements; in RPA+rSE its class is unchecked against measurements", "RPA+rSE": -0.32, "RPA": -0.22, "r²SCAN+rVV10": -0.31, "rev-vdW-DF2": -0.22, "RPBE-D3": -0.15, "HSE06-D3": -0.37, "ωB97M-V": -0.34}, {"member": "SiH3(NMe2)", "note": "0.8 per nm²; N bonded to the surface's Hf at 2.42 Å, with 5 Hf–F bonds of the slab opened; counted from a metastable form of the clean slab; in r²SCAN+rVV10 its class is unchecked against measurements; in RPA+rSE its class is unchecked against measurements", "RPA+rSE": -1.05, "RPA": -0.87, "r²SCAN+rVV10": -0.87, "rev-vdW-DF2": -0.61, "RPBE-D3": -0.35, "HSE06-D3": -0.92, "ωB97M-V": -1.02}], "agreement": {"margin": 0.05, "all methods": {"on_each_member's_sign": {"agree": 2, "disagree": 0}, "on_each_pair's_order": {"agree": 1, "disagree": 0}}, "RPA against RPA+rSE": {"on_each_member's_sign": {"agree": 2, "disagree": 0}, "on_each_pair's_order": {"agree": 1, "disagree": 0}, "mean_difference": 0.14, "mean_absolute_difference_as_percent_of_the_mean_size": 20.4, "mean_absolute_difference_in_changes_between_members_as_percent_of_their_mean_size": 11.0}, "r²SCAN+rVV10 against RPA+rSE": {"on_each_member's_sign": {"agree": 2, "disagree": 0}, "on_each_pair's_order": {"agree": 1, "disagree": 0}, "mean_difference": 0.095, "mean_absolute_difference_as_percent_of_the_mean_size": 13.9, "mean_absolute_difference_in_changes_between_members_as_percent_of_their_mean_size": 23.3}, "rev-vdW-DF2 against RPA+rSE": {"on_each_member's_sign": {"agree": 2, "disagree": 0}, "on_each_pair's_order": {"agree": 1, "disagree": 0}, "mean_difference": 0.27, "mean_absolute_difference_as_percent_of_the_mean_size": 39.4, "mean_absolute_difference_in_changes_between_members_as_percent_of_their_mean_size": 46.6}, "RPBE-D3 against RPA+rSE": {"on_each_member's_sign": {"agree": 2, "disagree": 0}, "on_each_pair's_order": {"agree": 1, "disagree": 0}, "mean_difference": 0.435, "mean_absolute_difference_as_percent_of_the_mean_size": 63.5, "mean_absolute_difference_in_changes_between_members_as_percent_of_their_mean_size": 72.6}, "HSE06-D3 against RPA+rSE": {"on_each_member's_sign": {"agree": 2, "disagree": 0}, "on_each_pair's_order": {"agree": 1, "disagree": 0}, "mean_difference": 0.04, "mean_absolute_difference_as_percent_of_the_mean_size": 13.1, "mean_absolute_difference_in_changes_between_members_as_percent_of_their_mean_size": 24.7}, "ωB97M-V against RPA+rSE": {"on_each_member's_sign": {"agree": 2, "disagree": 0}, "on_each_pair's_order": {"agree": 1, "disagree": 0}, "mean_difference": 0.005, "mean_absolute_difference_as_percent_of_the_mean_size": 3.6, "mean_absolute_difference_in_changes_between_members_as_percent_of_their_mean_size": 6.8}}}]}